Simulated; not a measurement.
{"formula": "Ca3Al2(SeO3)6", "space_group": "R-3c", "property": "Bader charges", "method": {"name": "r²SCAN, with Bader's analysis of the density", "program": "our DFT code", "known_error": "In our tests on over 100 crystals, our DFT code's and VASP's mean charges of an element differed by 0.01 e in the median, and by about 0.3 e at most, in perchlorates, where our DFT code's match a calculation with all the electrons."}, "notes": ["Sites are numbered by element in the order of the structure's list, and are given only where an element's atoms differ by 0.05 e or more.", "A Bader charge is not an oxidation state: in a salt it's usually smaller, and in an alloy it also counts how the atoms share the space.", "Our own script averages the atoms' charges, and gives any maximum of the density on a bond between two like atoms of a non-metal or metalloid to those atoms.", "The remaining notes are on the crystal's structure and ground state.", "The gap in r²SCAN is typically 20 to 30% too narrow, by our tests."], "values": {"mean_charges_e": {"Ca": 1.68, "Al": 2.6, "Se": 2.05, "O": -1.25}, "charges_of_unlike_sites_e": {"O1": -1.29, "O2": -1.17, "O3": -1.29}, "mean_basin_volumes_Å3": {"Ca": 12.0, "Al": 3.2, "Se": 15.3, "O": 14.3}}, "structure": {"cell": {"a": 8.452, "c": 38.106}, "sites": [["Ca", "18e", 0.4112, 0, 0.25], ["Al", "6a", 0, 0, 0.25], ["Al", "6b", 0, 0, 0], ["Se", "36f", 0.0058, 0.2905, 0.8039], ["O", "36f", 0.0504, 0.1982, 0.0305], ["O", "36f", 0.057, 0.2263, 0.3899], ["O", "36f", 0.0925, 0.213, 0.2207]], "relaxed_in": "r²SCAN", "starting_structure": "a guess, made by putting other elements into another crystal's structure, and relaxing or resizing it with learned potentials"}, "ground_state": {"method": "r²SCAN", "program": "our DFT code", "energy_above_hull_meV_per_atom": 0, "magnetic_order": "none"}, "run_times": {"this_property": ["Our DFT code, r²SCAN single point with Bader charges (58 atoms, 49 k-points): 24 s on 16 vCPUs (AMD EPYC)."]}}